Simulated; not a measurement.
{"material": "Pmn2₁ Cu₂ZnSiS₄(010) on Fm-3m PbS(111)", "family": "junctions of semiconductors and insulators", "design": {"substrate": "PbS", "film": "Cu2ZnSiS4", "fit": 1}, "method": "One abrupt interface between two stoichiometric slabs in vacuum, at 0 K, with the film strained to the substrate. Indices are on the axes of each space group's standard setting. Each crystal was relaxed beforehand in r²SCAN+rVV10 in VASP. The learned potential PET-MAD ranked its faces and endings, and with D3 chose the arrangement, and but for magnetic metals and some other magnets set the film's thinning and inner displacements and each slab's far face, which DFT holds as they are. r²SCAN+rVV10 in our DFT code (PAW, 480 eV, dipole correction) relaxed up to 6 Å on each side of the interface, and the same atoms of each slab alone, for up to three pairs of endings. The values are those of the pair with the highest work of separation less the cost of its two cuts, which is the potential's. Band edges are those of the unstrained bulk crystals in HSE06, plus any spin–orbit shift, lined up by the atoms' potentials in each slab's middle, and followed to the interface along any field there. The spin–orbit shifts of PbS are HSE06's own, on that build. They're how far the whole zone's edges move, against the mean potential, when the coupling is turned on. The spin–orbit shifts of Cu₂ZnSiS₄ are from r²SCAN in VASP.", "check_against_measurements": {"summary": "The valence offsets were compared with published measurements on 103 pairs, whatever face was measured, and the conduction offsets on 40, many of them derived from measured gaps. They were 0.91 and 0.93 eV off (root mean square). Half of the valence offsets were within 0.38 eV, but 19 missed by over 1 eV, and the worst by 3.9 eV. Sorted afterwards, those with a face that is said to be made neutral by a partly filled plane, or with a warning of a field, did no better than predicting no change, and those with a gap of over 6 eV were about 1.2 eV off. The work and the dipole are unchecked. About a fifth of the library was added after this comparison: most of its magnets, ordered alloys and semimetals, every crystal of over 24 atoms, and those with Pr, Nd or a noble gas.", "properties": {"valence offset": {"bar": "missed, with a mean error in a change of 0.92 eV, against a bar of 0.35 and 1.76 for predicting no change", "least_change_taken_as_resolved": "0.95 eV"}, "conduction offset": {"bar": "missed, with a mean error in a change of 0.70 eV, against a bar of 0.35 and 1.42 for predicting no change", "least_change_taken_as_resolved": "0.95 eV"}}}, "known_limit": "Our DFT code often warns that a k-mesh, which is shifted off Γ, lacks the crystal's symmetry. For 107 bulk crystals with that warning, the HSE06 gaps were within 0.1 eV of VASP's. Its effect on the slabs is untested.", "warnings": ["Nothing tests how far the two crystals would react in time, or whether this interface could be grown. Other faces, endings or oxygen contents can give very different values."], "caution": "Some of these results are doubtful; see the notes after them.", "substrate": {"formula": "PbS", "space_group": "Fm-3m", "lattice_lengths_A": [5.944, 5.944, 5.944], "face": "(111)", "cells_in_the_ending": 2, "outer_planes_before_relaxing": "Pb, S₂ at 1.7 Å", "on_the_relaxed_bare_face": "each element's outermost atom lies at a depth of 0.0 Å for Pb and 1.3 Å for S", "hse06_gap_eV": 0.3, "r2scan_rvv10_gap_without_spin_orbit_coupling_eV": 0.59, "spin_orbit_coupling_included": true, "bare_ionisation_energy_eV": 4.0, "bare_electron_affinity_eV": 3.7}, "film": {"formula": "Cu2ZnSiS4", "space_group": "Pmn2_1", "lattice_lengths_A": [7.283, 6.384, 6.099], "face": "(010)", "cells_in_the_ending": 1, "outer_planes_before_relaxing": "Cu₂S₂, ZnSiS₂ at 1.1 Å", "on_the_relaxed_bare_face": "each element's outermost atom lies at a depth of 0.0 Å for S, 0.6 Å for Cu, 1.1 Å for Si and 1.2 Å for Zn", "note": "The lattice lengths are the unstrained crystal's, and the bare levels the strained film's.", "hse06_gap_eV": 2.7, "r2scan_rvv10_gap_without_spin_orbit_coupling_eV": 1.81, "spin_orbit_coupling_included": true, "bare_ionisation_energy_eV": 5.79, "bare_electron_affinity_eV": 3.09}, "fit": "2 cells of Cu₂ZnSiS₄(010) on 6 of PbS(111), with [100] along [1-21], in 91.8 Å² and 180 atoms; the film is strained by +3.4% and +0.0% in the plane and −1.1% along its normal", "values": {"valence_offset_eV": -1.68, "conduction_offset_eV": 0.72, "work_of_separation_J_per_m2": 0.24, "shortest_distance_across_A": 3.2, "interface_dipole_eV": 0.11, "alignment": "straddling (type I), with the lower conduction edge in PbS and the higher valence edge in PbS"}, "standard_errors": {}, "definitions": {"valence_offset_eV": "The film's valence edge less the substrate's.", "conduction_offset_eV": "The film's conduction edge less the substrate's.", "work_of_separation_J_per_m2": "The energy to part the interface into two relaxed slabs, with the film still strained.", "shortest_distance_across_A": "The shortest distance between an atom of the substrate and one of the film.", "interface_dipole_eV": "How far joining raises the film's levels against the substrate's, from where a common vacuum level puts them."}, "search": ["the learned potential PET-MAD, with D3's dispersion, relaxed 32 placings, and has a work of separation of 0.32 J/m² for this one", "PbS(111) is made neutral by a partly filled outer plane, and ends, before relaxing and in 2 cells of its face, in Pb, S₂ at 1.7 Å", "Cu₂ZnSiS₄ ends, before relaxing and in one cell of its face, in Cu₂S₂, ZnSiS₂ at 1.1 Å"], "other_endings": [], "bonding": "shortest distance across 3.20 Å (S–Pb, the film's atom first); contacts within 1.17 times their covalent radii and 0.7 Å of both atoms' shortest: none", "structure": {"cell_A": [[0.0, 7.28, 0.0], [-12.61, 0.0, 0.0], [0.0, 0.0, 56.0]], "symbols": "Pb S S Pb Pb S S Pb Pb S S Pb Pb S S Pb Pb S S Pb Pb S S Pb Pb S S Pb Pb S S Pb Pb S S Pb Pb S S Pb Pb S S Pb Pb S S Pb Pb S S Pb Pb S S Pb Pb S S Pb Pb S S Pb Pb S S Pb Pb S S Pb Pb S S Pb Pb S S Pb Pb S S Pb S S Cu Cu S Si Zn S S Zn Si S Cu Cu S S S S Cu Cu S Si Zn S S Zn Si S Cu Cu S S S S Cu Cu S Si Zn S S Zn Si S Cu Cu S S S S Cu Cu S Si Zn S S Zn Si S Cu Cu S S S S Cu Cu S Si Zn S S Zn Si S Cu Cu S S S S Cu Cu S Si Zn S S Zn Si S Cu Cu S S", "substrate_atoms": 84, "positions_from_the_learned_potential_A": [[-6.3, 6.24, 6.57], [-8.41, 5.03, 7.88], [-6.31, 1.09, 8.09], [-8.41, 0.05, 9.72], [-6.3, 3.64, 9.73], [-6.31, 5.99, 11.49], [-8.41, 2.51, 11.4], [-6.3, 1.21, 13.17], [-8.41, 4.85, 13.17], [-8.41, 0.0, 14.89], [-6.3, 3.64, 14.89], [-8.41, 2.43, 16.61], [-6.3, 6.07, 16.61], [-6.3, 1.21, 18.32], [-8.41, 4.85, 18.32], [-6.3, 3.64, 20.04], [-8.41, 0.0, 20.04], [-8.41, 2.43, 21.75], [-6.3, 6.07, 21.75], [-8.41, 4.85, 23.47], [-6.3, 1.21, 23.47], [-6.32, 3.72, 25.12], [-8.4, 7.22, 25.18], [-6.3, 6.07, 26.94], [-8.41, 2.36, 26.95], [-8.4, 4.65, 28.74], [-6.3, 1.31, 28.55], [-6.31, 3.44, 30.1], [-2.1, 6.24, 6.57], [-4.2, 5.03, 7.88], [-2.11, 1.09, 8.09], [-4.21, 0.05, 9.72], [-2.1, 3.64, 9.73], [-2.1, 5.99, 11.49], [-4.2, 2.51, 11.4], [-2.1, 1.21, 13.17], [-4.2, 4.85, 13.17], [-4.2, 0.0, 14.89], [-2.1, 3.64, 14.89], [-4.2, 2.43, 16.61], [-2.1, 6.07, 16.61], [-2.1, 1.21, 18.32], [-4.2, 4.85, 18.32], [-2.1, 3.64, 20.04], [-4.2, 0.0, 20.04], [-4.2, 2.43, 21.75], [-2.1, 6.07, 21.75], [-4.2, 4.85, 23.47], [-2.1, 1.21, 23.47], [-2.11, 3.7, 25.1], [-4.21, 7.2, 25.21], [-2.11, 6.11, 26.92], [-4.22, 2.39, 26.92], [-4.27, 4.72, 28.68], [-2.11, 1.31, 28.48], [-2.1, 3.53, 29.93], [-10.5, 6.24, 6.57], [-12.61, 5.03, 7.88], [-10.51, 1.09, 8.09], [-0.0, 0.05, 9.72], [-10.5, 3.64, 9.73], [-10.51, 5.99, 11.49], [-12.61, 2.51, 11.4], [-10.51, 1.21, 13.17], [-12.61, 4.85, 13.17], [0.0, 0.0, 14.89], [-10.51, 3.64, 14.89], [0.0, 2.43, 16.61], [-10.51, 6.07, 16.61], [-10.51, 1.21, 18.32], [-12.61, 4.85, 18.32], [-10.51, 3.64, 20.04], [0.0, 0.0, 20.04], [0.0, 2.43, 21.75], [-10.51, 6.07, 21.75], [0.0, 4.85, 23.47], [-10.51, 1.21, 23.47], [-10.5, 3.72, 25.12], [-12.6, 7.19, 25.22], [-10.51, 6.08, 26.93], [-12.6, 2.38, 26.91], [-12.56, 4.74, 28.65], [-10.53, 1.32, 28.54], [-10.53, 3.49, 30.05], [-11.77, 5.51, 49.42], [-11.77, 2.06, 49.43], [-1.27, 5.57, 48.78], [-1.26, 2.0, 48.79], [-2.58, 3.78, 48.49], [-11.07, 3.79, 48.38], [-11.08, 0.15, 48.25], [-2.35, 0.14, 48.17], [-11.77, 3.78, 46.34], [-1.54, 3.78, 46.35], [-1.57, 0.14, 46.18], [-12.02, 0.14, 46.1], [-4.64, 5.59, 45.21], [-4.64, 1.98, 45.21], [-2.35, 5.68, 45.17], [-2.34, 1.89, 45.17], [-11.81, 5.51, 43.07], [-11.81, 2.05, 43.07], [-1.51, 5.62, 43.03], [-1.5, 1.95, 43.03], [-2.57, 3.78, 42.11], [-11.04, 3.78, 42.03], [-11.04, 0.14, 41.92], [-2.35, 0.14, 41.89], [-11.81, 3.78, 40.03], [-1.59, 3.78, 40.01], [-1.58, 0.14, 39.89], [-12.03, 0.14, 39.81], [-4.66, 5.58, 38.9], [-4.66, 1.97, 38.9], [-2.35, 5.69, 38.85], [-2.35, 1.86, 38.85], [-11.79, 5.53, 36.75], [-11.79, 2.04, 36.74], [-1.47, 5.61, 36.73], [-1.47, 1.94, 36.73], [-2.57, 3.78, 35.85], [-11.02, 3.78, 35.76], [-10.99, 0.14, 35.56], [-2.3, 0.13, 35.6], [-11.81, 3.79, 33.75], [-1.6, 3.81, 33.75], [-1.58, 0.13, 33.58], [-12.02, 0.15, 33.4], [-4.43, 5.62, 33.08], [-4.48, 1.94, 33.09], [-2.3, 5.7, 32.5], [-2.34, 1.88, 32.58], [-5.47, 5.51, 49.42], [-5.46, 2.06, 49.43], [-7.57, 5.57, 48.78], [-7.57, 2.0, 48.79], [-8.89, 3.78, 48.49], [-4.76, 3.79, 48.38], [-4.77, 0.15, 48.25], [-8.66, 0.14, 48.17], [-5.47, 3.78, 46.34], [-7.84, 3.78, 46.35], [-7.87, 0.14, 46.18], [-5.72, 0.14, 46.1], [-10.95, 5.59, 45.21], [-10.94, 1.98, 45.21], [-8.65, 5.68, 45.17], [-8.65, 1.89, 45.17], [-5.5, 5.51, 43.07], [-5.5, 2.05, 43.07], [-7.81, 5.62, 43.03], [-7.81, 1.95, 43.03], [-8.88, 3.78, 42.11], [-4.73, 3.78, 42.03], [-4.74, 0.14, 41.92], [-8.65, 0.14, 41.89], [-5.5, 3.78, 40.03], [-7.89, 3.78, 40.01], [-7.88, 0.14, 39.89], [-5.72, 0.14, 39.81], [-10.97, 5.58, 38.9], [-10.96, 1.97, 38.9], [-8.65, 5.69, 38.85], [-8.65, 1.86, 38.85], [-5.5, 5.54, 36.75], [-5.49, 2.04, 36.75], [-7.79, 5.62, 36.72], [-7.79, 1.94, 36.72], [-8.87, 3.78, 35.83], [-4.72, 3.79, 35.77], [-4.68, 0.14, 35.56], [-8.61, 0.14, 35.56], [-5.52, 3.8, 33.76], [-7.92, 3.81, 33.72], [-7.9, 0.13, 33.54], [-5.72, 0.13, 33.4], [-10.73, 5.62, 33.06], [-10.75, 1.96, 33.04], [-8.61, 5.7, 32.47], [-8.6, 1.88, 32.5]], "relaxed_positions_A": [[-6.3, 6.24, 6.57], [-8.41, 5.03, 7.88], [-6.31, 1.09, 8.09], [-8.41, 0.05, 9.72], [-6.3, 3.64, 9.73], [-6.31, 5.99, 11.49], [-8.41, 2.51, 11.4], [-6.3, 1.21, 13.17], [-8.41, 4.85, 13.17], [-8.41, 0.0, 14.89], [-6.3, 3.64, 14.89], [-8.41, 2.43, 16.61], [-6.3, 6.07, 16.61], [-6.3, 1.21, 18.32], [-8.41, 4.85, 18.32], [-6.3, 3.64, 20.04], [-8.41, 0.0, 20.04], [-8.41, 2.43, 21.75], [-6.3, 6.07, 21.75], [-8.41, 4.85, 23.47], [-6.3, 1.21, 23.47], [-6.32, 3.72, 25.16], [-8.41, 7.23, 25.2], [-6.31, 6.05, 26.88], [-8.41, 2.33, 26.96], [-8.42, 4.69, 28.75], [-6.29, 1.29, 28.59], [-6.3, 3.48, 30.03], [-2.1, 6.24, 6.57], [-4.2, 5.03, 7.88], [-2.11, 1.09, 8.09], [-4.21, 0.05, 9.72], [-2.1, 3.64, 9.73], [-2.1, 5.99, 11.49], [-4.2, 2.51, 11.4], [-2.1, 1.21, 13.17], [-4.2, 4.85, 13.17], [-4.2, 0.0, 14.89], [-2.1, 3.64, 14.89], [-4.2, 2.43, 16.61], [-2.1, 6.07, 16.61], [-2.1, 1.21, 18.32], [-4.2, 4.85, 18.32], [-2.1, 3.64, 20.04], [-4.2, 0.0, 20.04], [-4.2, 2.43, 21.75], [-2.1, 6.07, 21.75], [-4.2, 4.85, 23.47], [-2.1, 1.21, 23.47], [-2.1, 3.71, 25.14], [-4.22, 7.21, 25.23], [-2.11, 6.09, 26.87], [-4.23, 2.36, 26.92], [-4.27, 4.77, 28.67], [-2.1, 1.3, 28.5], [-2.1, 3.56, 29.87], [-10.5, 6.24, 6.57], [-12.61, 5.03, 7.88], [-10.51, 1.09, 8.09], [-0.0, 0.05, 9.72], [-10.5, 3.64, 9.73], [-10.51, 5.99, 11.49], [-12.61, 2.51, 11.4], [-10.51, 1.21, 13.17], [-12.61, 4.85, 13.17], [0.0, 0.0, 14.89], [-10.51, 3.64, 14.89], [0.0, 2.43, 16.61], [-10.51, 6.07, 16.61], [-10.51, 1.21, 18.32], [-12.61, 4.85, 18.32], [-10.51, 3.64, 20.04], [0.0, 0.0, 20.04], [0.0, 2.43, 21.75], [-10.51, 6.07, 21.75], [0.0, 4.85, 23.47], [-10.51, 1.21, 23.47], [-10.49, 3.72, 25.15], [-12.6, 7.21, 25.23], [-10.5, 6.05, 26.87], [-12.6, 2.36, 26.9], [-12.57, 4.78, 28.64], [-10.53, 1.3, 28.58], [-10.55, 3.5, 30.0], [-11.75, 5.51, 49.44], [-11.75, 2.06, 49.44], [-1.25, 5.57, 48.8], [-1.25, 2.0, 48.8], [-2.56, 3.78, 48.5], [-11.05, 3.79, 48.4], [-11.06, 0.15, 48.26], [-2.34, 0.14, 48.19], [-11.76, 3.78, 46.36], [-1.52, 3.78, 46.37], [-1.55, 0.14, 46.19], [-12.0, 0.14, 46.12], [-4.62, 5.59, 45.22], [-4.62, 1.98, 45.23], [-2.33, 5.69, 45.18], [-2.33, 1.89, 45.18], [-11.79, 5.51, 43.08], [-11.79, 2.06, 43.09], [-1.49, 5.62, 43.04], [-1.49, 1.95, 43.04], [-2.56, 3.78, 42.13], [-11.02, 3.78, 42.05], [-11.02, 0.14, 41.93], [-2.33, 0.14, 41.9], [-11.79, 3.78, 40.05], [-1.57, 3.78, 40.02], [-1.56, 0.14, 39.9], [-12.01, 0.14, 39.82], [-4.64, 5.58, 38.91], [-4.64, 1.97, 38.91], [-2.33, 5.69, 38.87], [-2.33, 1.86, 38.86], [-11.78, 5.53, 36.76], [-11.78, 2.04, 36.76], [-1.46, 5.6, 36.74], [-1.46, 1.95, 36.73], [-2.56, 3.78, 35.85], [-11.02, 3.78, 35.75], [-10.97, 0.14, 35.56], [-2.29, 0.13, 35.62], [-11.81, 3.79, 33.74], [-1.61, 3.79, 33.72], [-1.59, 0.12, 33.59], [-12.01, 0.15, 33.44], [-4.43, 5.62, 33.04], [-4.47, 1.94, 33.06], [-2.29, 5.69, 32.52], [-2.32, 1.86, 32.58], [-5.45, 5.51, 49.44], [-5.45, 2.06, 49.44], [-7.56, 5.57, 48.8], [-7.55, 2.0, 48.8], [-8.87, 3.78, 48.5], [-4.75, 3.79, 48.4], [-4.76, 0.15, 48.26], [-8.64, 0.14, 48.19], [-5.45, 3.78, 46.36], [-7.83, 3.78, 46.37], [-7.86, 0.14, 46.19], [-5.7, 0.14, 46.12], [-10.93, 5.59, 45.22], [-10.93, 1.98, 45.23], [-8.64, 5.69, 45.18], [-8.63, 1.89, 45.18], [-5.49, 5.51, 43.08], [-5.48, 2.06, 43.09], [-7.8, 5.62, 43.04], [-7.79, 1.95, 43.04], [-8.86, 3.78, 42.13], [-4.72, 3.78, 42.05], [-4.72, 0.14, 41.93], [-8.64, 0.14, 41.9], [-5.48, 3.78, 40.05], [-7.88, 3.78, 40.02], [-7.87, 0.14, 39.9], [-5.7, 0.14, 39.82], [-10.95, 5.58, 38.91], [-10.94, 1.97, 38.91], [-8.64, 5.69, 38.87], [-8.64, 1.86, 38.86], [-5.49, 5.53, 36.77], [-5.49, 2.04, 36.76], [-7.78, 5.61, 36.72], [-7.78, 1.95, 36.72], [-8.86, 3.78, 35.82], [-4.72, 3.78, 35.76], [-4.67, 0.14, 35.57], [-8.6, 0.14, 35.58], [-5.5, 3.79, 33.75], [-7.92, 3.79, 33.67], [-7.9, 0.13, 33.54], [-5.71, 0.13, 33.43], [-10.74, 5.64, 33.03], [-10.75, 1.96, 32.98], [-8.6, 5.69, 32.48], [-8.59, 1.87, 32.49]], "largest_force_eV_per_A": 0.03}, "notes_on_the_results": {"warnings": ["PbS's bare levels, and so the dipole, are those of its partly filled plane, and may be far from a real surface's. So may the line-up, where the crystals hardly bond.", "Spin–orbit coupling may close or invert PbS's gap, so its edges may be out by a few tenths of an eV.", "The comparison with measurements had no search of the whole zone, and took every spin–orbit shift from r²SCAN, so it doesn't test how the edges of PbS are found here."]}, "run_times": ["structure search with the learned potential PET-MAD and D3 (180 atoms): 310 s on 16 vCPUs (AMD EPYC).", "r²SCAN+rVV10 potentials and edges of a bulk crystal in our DFT code, 2 runs (2 to 16 atoms): 5 to 27 s each on 16 vCPUs (AMD EPYC).", "HSE06 band edges of a bulk crystal in our DFT code, 2 runs (2 to 16 atoms): 8 to 15 s each on 16 vCPUs (AMD EPYC).", "r²SCAN+rVV10 relaxation of a slab in our DFT code, 3 runs (84 to 180 atoms): 56 to 356 s each on 16 vCPUs (AMD EPYC).", "r²SCAN+rVV10 single point of a slab in our DFT code, 3 runs (84 to 180 atoms): 40 to 243 s each on 16 vCPUs (AMD EPYC).", "HSE06 band edges of PbS, at listed points and over the zone, in our DFT code (2 atoms): 9 s on 16 vCPUs (AMD EPYC).", "HSE06 band edges of PbS over the zone, without and with spin–orbit coupling, each started from r²SCAN, in our DFT code (2 atoms): 54 s on 16 vCPUs (Intel Xeon).", "HSE06 band edges of Cu₂ZnSiS₄, at listed points and over the zone, in our DFT code (16 atoms): 20 s on 16 vCPUs (AMD EPYC)."]}